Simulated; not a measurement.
{"title": "Diffusion of Na through ZrSi₂, as an interstitial", "series": ["Guests in ZrSi₂, between the sites", "Na in silicides, between the sites"], "method": "Plane-wave PAW DFT in our DFT code, in a neutral periodic cell of the ideal crystal, of fixed size, at 0 K, with no zero-point energy or spin–orbit coupling. The learned potential PET-MAD-S 1.6 proposed starting structures, and gives none of the values. r²SCAN relaxed them with quicker settings: a 2×2×2 k-mesh, a smearing of 0.2 eV, coarser grids, larger cores for a host's late metals, and plane waves that fade out around 390 eV. r²SCAN's energies are single points at those structures, on a 5×5×5 mesh (interpolated from a coarser one) with that cutoff at 390 eV and a search for lower electronic and magnetic states, and are extrapolated from a smearing of 0.1 eV to none. PBEsol, RPBE and optB86b-vdW gave single points on the coarse mesh, with spin only where r²SCAN has moments and with those structures stretched to each one's own lattice, and take r²SCAN's correction for the mesh.", "search": "The potential found 21 forms and tried 96 paths between them. r²SCAN then made 25 relaxations, screened the saddles that could matter by single points, and made 12 climbing-image elastic bands, from bent starts. No saddle's vibrations were calculated. The search lets the guest push out a host atom that stays near, but adds no other defect to the ideal crystal. This is diffusion through the perfect lattice, while in a real film grain boundaries are often much faster.", "definitions": "The migration barrier is the highest saddle of the lowest path found on which the guest can travel without end, over the defect's lowest form. The highest saddle over the guest's own element is the solution energy plus the barrier. The guest comes from body-centred cubic Na. A relaxation volume is by how much the defect would swell the crystal at a fixed shape (which the bulk modulus also assumes), and directions are on the conventional cell's three axes.", "known_errors": "Interstitials' barriers in compounds haven't been checked against measurements. In tests, a final mesh 1.6 times as dense moved 9 barriers by 0.01 eV on average (0.4% of their size, and 0.03 eV at most), and 21 vacancies' formation energies by 0.03 eV on average (1.4% of their size, and 0.13 eV at most). Cells of twice the size moved 14 barriers by 0.09 eV on average (3.0% of their size, and 0.39 eV at most), and 12 vacancies' formation energies by 0.07 eV on average (2.3% of their size, and 0.29 eV at most). VASP in our DFT code's place moved 7 barriers by 0.01 eV on average (0.3% of their size, and 0.02 eV at most), and 4 vacancies' formation energies by 0.01 eV on average (0.3% of their size, and 0.02 eV at most). The search can miss a lower path or form. Of 53 routes that a test searched again, twice as hard and with other potentials, 4 ended with a saddle or a resting form over 0.1 eV lower, and 2 with one that much higher, by up to 23% of the barrier. ", "host": {"name": "ZrSi₂", "structure": "ZrSi₂ type (C49)", "space_group": "Cmcm (63)", "r²SCAN lattice constants, Å": [3.688, 14.868, 3.666], "r²SCAN bulk modulus, GPa": 133, "supercell": "120 sites, at least 13.93 Å from their images", "formation energy, eV per atom": {"r²SCAN": -0.66, "PBEsol": -0.76, "RPBE": -0.63, "optB86b-vdW": -0.67}, "r²SCAN mean Bader charges, e": {"Zr": 1.44, "Si": -0.72}, "r²SCAN chemical potentials, in eV from the pure elements'": {"Zr-rich (where Si vacancies cost nothing)": {"Zr": -0.4, "Si": -0.79}, "Si-rich": {"Zr": -1.99, "Si": 0.0}}}, "values": {"migration barrier, eV": {"r²SCAN": 1.1, "PBEsol": 1.07, "RPBE": 0.99, "optB86b-vdW": 0.99}, "solution energy, eV": {"r²SCAN": 4.27, "PBEsol": 4.49, "RPBE": 4.41, "optB86b-vdW": 4.38}, "highest saddle over the guest's own element, eV": {"r²SCAN": 5.37, "PBEsol": 5.56, "RPBE": 5.4, "optB86b-vdW": 5.37}, "directions": "That barrier is for travel along [0 0 1] or any equivalent.", "migration barrier within the (0 1 0) plane or any equivalent, eV": {"r²SCAN": 1.12, "PBEsol": 1.15, "RPBE": 1.04, "optB86b-vdW": 1.18}, "migration barrier in all three dimensions (an upper bound), eV": {"r²SCAN": 3.49, "PBEsol": 3.52, "RPBE": 3.21, "optB86b-vdW": 3.2}, "agreement": "r²SCAN, PBEsol, RPBE and optB86b-vdW put the migration barrier from 0.99 to 1.10 eV, a spread of 10% of r²SCAN's value."}, "rates": {"about": "Each is log₁₀ of a rate in s⁻¹, as ν exp(−E/kT) with that functional's energy. ν is 5.3 THz, the frequency in a sine-shaped well of the limiting hop's r²SCAN height, length and mass. That leaves out the entropy and the number of equivalent hops, which can add two or more decades, and an error of 0.1 eV is 0.75 decades at 400 °C.", "one interstitial's passages over the highest saddle": {"100 °C": {"r²SCAN": -2.1, "PBEsol": -1.8, "RPBE": -0.7, "optB86b-vdW": -0.6}, "400 °C": {"r²SCAN": 4.5, "PBEsol": 4.7, "RPBE": 5.3, "optB86b-vdW": 5.3}, "800 °C": {"r²SCAN": 7.6, "PBEsol": 7.7, "RPBE": 8.1, "optB86b-vdW": 8.1}}}, "the lowest form, in r²SCAN": {"form": "The guest is on a site of Si, 0.4 Å from its centre. An atom of Si (2.5 Å from the guest) lies off the sites, 2.3 Å from an atom of Si.", "guest's nearest atoms' distances, Å": {"Si": [2.46, 2.59, 2.59, 3.0, 3.0, 3.19, 3.19], "Zr": [2.65, 2.97, 3.08, 3.08]}, "guest's Bader charge, e": 0.72, "guest's Bader volume, Å³": 7.0, "guest's moment, μB": 0.0, "relaxation volume, Å³": 20.4, "atoms around the guest (x y z from it, Å)": "Si 0.00 1.17 2.17; Si 1.99 0.22 -1.64; Si -1.99 0.22 -1.64; Zr 0.00 -2.05 -1.68; Zr 0.00 -1.90 2.29; Si 2.09 0.18 2.15; Si -2.09 0.18 2.15; Zr 1.87 2.41 0.37; Zr -1.87 2.41 0.37; Si 1.77 -2.63 0.31; Si -1.77 -2.63 0.31; Si 0.00 0.23 -3.33; Si 0.00 3.14 -1.48"}, "the highest saddle, in r²SCAN": {"on a hop in which": "the guest moves 1.95 Å and an atom of Si moves 1.84 Å", "guest's nearest atoms' distances, Å": {"Si": [2.39, 2.39, 2.49, 2.49, 2.55], "Zr": [2.83, 2.83, 2.93]}, "guest's Bader charge, e": 0.69, "guest's Bader volume, Å³": 6.2, "guest's moment, μB": 0.0, "relaxation volume, Å³": 25.0, "atoms around the guest (x y z from it, Å)": "Si -2.19 0.80 0.49; Si 2.20 0.80 0.49; Si 0.00 0.30 -2.47; Si 0.00 -2.46 0.40; Si 0.00 0.76 2.43; Zr -1.91 -1.47 -1.48; Zr 1.92 -1.47 -1.48; Zr 0.00 2.89 0.48; Zr -1.85 -1.41 2.24; Zr 1.85 -1.41 2.24"}, "path": {"about": "Energies here are r²SCAN's with the quicker settings, over form A, which is the lowest with the final ones. These hops can be repeated without end, and each round advances the guest by 3.67 Å along [0 0 1] on average.", "forms": {"A": {"energy, eV": 0.0, "form": "The guest is on a site of Si, 0.4 Å from its centre. An atom of Si (2.5 Å from the guest) lies off the sites, 2.3 Å from an atom of Si."}, "B": {"energy, eV": 0.51, "form": "The guest lies off the sites, 1.95 Å from the nearest."}, "C": {"energy, eV": 0.07, "form": "The guest is on a site of Si, 0.39 Å from its centre. An atom of Si (2.5 Å from the guest) lies off the sites, 2.3 Å from an atom of Si."}}, "hops": [{"from": "A", "to": "B", "in which": "the guest moves 1.95 Å and an atom of Si moves 1.84 Å", "top, eV": 1.08}, {"from": "B", "to": "A", "in which": "the guest moves 1.95 Å and an atom of Si moves 1.84 Å", "top, eV": 1.08}, {"from": "A", "to": "C", "in which": "an atom of Si moves 2.05 Å and an atom of Si moves 2.05 Å", "top, eV": 0.99}, {"from": "C", "to": "A", "in which": "an atom of Si moves 2.05 Å and an atom of Si moves 2.05 Å", "top, eV": 0.99}]}, "run_times": ["r²SCAN relaxation of the perfect supercell, in our DFT code (120 atoms): 83 s on 16 vCPUs (AMD EPYC).", "r²SCAN single points at the full cutoff, on the fine mesh with a search for lower electronic states, and on the coarse mesh, in our DFT code, 7 runs (120 to 121 atoms): 24 to 37 s each on one H100.", "single points in PBEsol, RPBE, optB86b-vdW, in our DFT code, 2 runs (120 to 121 atoms): 9 to 42 s each on one H100.", "relaxations of a reference crystal or molecule in each functional, in our DFT code, 8 runs (2 to 8 atoms): 5 to 55 s each on 8 vCPUs (AMD EPYC).", "a search for forms and paths with the learned potential PET-MAD-S 1.6, which only proposes structures, 2 runs (121 atoms): 1,369 to 1,514 s each on 8 vCPUs (AMD EPYC).", "a stretch of the search for the lowest path, which is many r²SCAN relaxations and elastic bands, in our DFT code (121 atoms): 432 s on one H100."]}